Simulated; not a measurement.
{"material": "P4₂/mnm TiO₂(100) on C2/m Al₂O₃(100)", "family": "junctions of semiconductors and insulators", "design": {"substrate": "Al2O3 C2/m", "film": "TiO2", "fit": 1}, "method": "One abrupt interface between two stoichiometric slabs in vacuum, at 0 K, with the film strained to the substrate. Indices are on the axes of each space group's standard setting. Each crystal was relaxed beforehand in r²SCAN+rVV10 in VASP. The learned potential PET-MAD ranked its faces and endings, and with D3 chose the arrangement, and but for magnetic metals and some other magnets set the film's thinning and inner displacements and each slab's far face, which DFT holds as they are. r²SCAN+rVV10 in our DFT code (PAW, 480 eV, dipole correction) relaxed up to 6 Å on each side of the interface, and the same atoms of each slab alone, for up to three pairs of endings. The values are those of the pair with the highest work of separation less the cost of its two cuts, which is the potential's less what the bare slabs gain in DFT. Band edges are those of the unstrained bulk crystals in HSE06, plus any spin–orbit shift from r²SCAN in VASP, lined up by the atoms' potentials in each slab's middle, and followed to the interface along any field there.", "check_against_measurements": {"summary": "The valence offsets were compared with published measurements on 103 pairs, whatever face was measured, and the conduction offsets on 40, many of them derived from measured gaps. They were 0.91 and 0.93 eV off (root mean square). Half of the valence offsets were within 0.38 eV, but 19 missed by over 1 eV, and the worst by 3.9 eV. Sorted afterwards, those with a face that is said to be made neutral by a partly filled plane, or with a warning of a field, did no better than predicting no change, and those with a gap of over 6 eV were about 1.2 eV off. The work and the dipole are unchecked. About a fifth of the library was added after this comparison: most of its magnets, ordered alloys and semimetals, every crystal of over 24 atoms, and those with Pr, Nd or a noble gas.", "properties": {"valence offset": {"bar": "missed, with a mean error in a change of 0.92 eV, against a bar of 0.35 and 1.76 for predicting no change", "least_change_taken_as_resolved": "0.95 eV"}, "conduction offset": {"bar": "missed, with a mean error in a change of 0.70 eV, against a bar of 0.35 and 1.42 for predicting no change", "least_change_taken_as_resolved": "0.95 eV"}}}, "known_limit": "Our DFT code often warns that a k-mesh, which is shifted off Γ, lacks the crystal's symmetry. For 107 bulk crystals with that warning, the HSE06 gaps were within 0.1 eV of VASP's. Its effect on the slabs is untested.", "warnings": ["Nothing tests how far the two crystals would react in time, or whether this interface could be grown. Other faces, endings or oxygen contents can give very different values."], "substrate": {"formula": "Al2O3", "space_group": "C2/m", "lattice_lengths_A": [11.754, 2.903, 5.61], "face": "(100)", "cells_in_the_ending": 1, "outer_planes_before_relaxing": "AlO₂, Al at 0.9 Å, O₂ at 2.0 Å", "on_the_relaxed_bare_face": "each element's outermost atom lies at a depth of 0.0 Å for O and 0.3 Å for Al", "hse06_gap_eV": 6.64, "r2scan_rvv10_gap_without_spin_orbit_coupling_eV": 5.57, "spin_orbit_coupling_included": false, "bare_ionisation_energy_eV": 7.94, "bare_electron_affinity_eV": 1.3}, "film": {"formula": "TiO2", "space_group": "P4_2/mnm", "lattice_lengths_A": [4.587, 4.587, 2.957], "face": "(100)", "cells_in_the_ending": 1, "outer_planes_before_relaxing": "O, Ti at 0.9 Å, O at 1.8 Å, O at 2.3 Å", "on_the_relaxed_bare_face": "each element's outermost atom lies at a depth of 0.0 Å for O and 1.0 Å for Ti", "note": "The lattice lengths are the unstrained crystal's, and the bare levels the strained film's.", "hse06_gap_eV": 3.37, "r2scan_rvv10_gap_without_spin_orbit_coupling_eV": 2.21, "spin_orbit_coupling_included": false, "bare_ionisation_energy_eV": 8.38, "bare_electron_affinity_eV": 5.01}, "fit": "5 cells of TiO₂(100) on 4 of Al₂O₃(100), with [001] along [010], in 65.1 Å² and 280 atoms; the film is strained by −1.8% and −2.2% in the plane and +2.4% along its normal", "values": {"valence_offset_eV": 0.03, "conduction_offset_eV": -3.23, "work_of_separation_J_per_m2": 0.7, "shortest_distance_across_A": 1.88, "interface_dipole_eV": 0.48, "alignment": "between types I and II, as the two valence edges are nearly level"}, "standard_errors": {}, "definitions": {"valence_offset_eV": "The film's valence edge less the substrate's.", "conduction_offset_eV": "The film's conduction edge less the substrate's.", "work_of_separation_J_per_m2": "The energy to part the interface into two relaxed slabs, with the film still strained.", "shortest_distance_across_A": "The shortest distance between an atom of the substrate and one of the film.", "interface_dipole_eV": "How far joining raises the film's levels against the substrate's, from where a common vacuum level puts them."}, "search": ["the learned potential PET-MAD, with D3's dispersion, relaxed 32 placings, and has a work of separation of 0.75 J/m² for this one", "Al₂O₃ ends, before relaxing and in one cell of its face, in AlO₂, Al at 0.9 Å, O₂ at 2.0 Å", "TiO₂ ends, before relaxing and in one cell of its face, in O, Ti at 0.9 Å, O at 1.8 Å, O at 2.3 Å"], "other_endings": [], "bonding": "shortest distance across 1.88 Å (O–Al, the film's atom first); contacts within 1.17 times their covalent radii and 0.7 Å of both atoms' shortest: O–Al 4.6 per nm² at 1.88–1.94 Å, Ti–O 4.6 per nm² at 2.24–2.35 Å, Ti–Al 1.5 per nm² at 3.25 Å", "structure": {"cell_A": [[2.903, 0.0, 0.0], [0.0, 22.439, 0.0], [0.0, 0.0, 56.0]], "symbols": "O O Al Al O O Al Al O O O O Al Al O O Al Al O O O O Al Al O O Al Al O O O O Al Al O O Al Al O O O O Al Al O O Al Al O O O O Al Al O O Al Al O O O O Al Al O O Al Al O O O O Al Al O O Al Al O O O O Al Al O O Al Al O O O O Al Al O O Al Al O O O O Al Al O O Al Al O O O O Al Al O O Al Al O O O O Al Al O O Al Al O O O O Al Al O O Al Al O O O O Al Al O O Al Al O O O O Al Al O O Al Al O O O Ti O O Ti O O Ti O O Ti O O Ti O O Ti O O Ti O O Ti O O Ti O O Ti O O Ti O O Ti O O Ti O O Ti O O Ti O O Ti O O Ti O O Ti O O Ti O O Ti O O Ti O O Ti O O Ti O O Ti O O Ti O O Ti O O Ti O O Ti O O Ti O O Ti O O Ti O O Ti O O Ti O O Ti O O Ti O O Ti O O Ti O O Ti O O Ti O O Ti O", "substrate_atoms": 160, "positions_from_the_learned_potential_A": [[1.45, 1.14, 7.6], [1.45, 4.31, 7.63], [0.0, 5.53, 7.86], [1.45, 2.72, 8.44], [0.0, 2.7, 9.46], [0.0, 5.56, 9.68], [1.45, 5.52, 10.65], [0.0, 2.8, 11.34], [1.45, 3.97, 11.43], [1.45, 1.45, 11.54], [0.0, 2.64, 13.28], [2.9, 0.11, 13.41], [1.45, 1.28, 13.45], [0.0, 4.16, 14.22], [1.45, 4.11, 15.2], [1.45, 1.41, 15.31], [0.0, 1.36, 16.29], [1.45, 4.23, 17.06], [0.0, 5.41, 17.1], [2.9, 2.88, 17.23], [1.45, 4.06, 18.98], [1.45, 1.53, 19.11], [0.0, 2.71, 19.15], [1.45, 5.59, 19.92], [0.0, 5.54, 20.9], [0.0, 2.83, 21.01], [1.45, 2.78, 22.0], [0.0, 0.05, 22.76], [1.45, 1.23, 22.81], [1.45, 4.31, 22.93], [0.0, 5.48, 24.69], [0.0, 2.99, 24.81], [1.45, 4.17, 24.93], [0.0, 1.42, 25.57], [1.45, 1.43, 26.53], [1.45, 4.19, 26.89], [0.0, 4.29, 27.92], [1.45, 1.34, 28.32], [0.0, 2.6, 28.77], [0.0, 0.22, 28.46], [1.45, 6.75, 7.6], [1.45, 9.92, 7.63], [0.0, 11.14, 7.86], [1.45, 8.33, 8.44], [0.0, 8.31, 9.46], [0.0, 11.17, 9.68], [1.45, 11.13, 10.65], [0.0, 8.41, 11.34], [1.45, 9.57, 11.43], [1.45, 7.06, 11.54], [0.0, 8.25, 13.28], [2.9, 5.72, 13.41], [1.45, 6.89, 13.45], [0.0, 9.77, 14.22], [1.45, 9.72, 15.2], [1.45, 7.02, 15.31], [0.0, 6.97, 16.29], [1.45, 9.84, 17.06], [0.0, 11.02, 17.1], [2.9, 8.49, 17.23], [1.45, 9.67, 18.98], [1.45, 7.14, 19.11], [0.0, 8.32, 19.15], [1.45, 11.2, 19.92], [0.0, 11.15, 20.9], [0.0, 8.44, 21.01], [1.45, 8.39, 22.0], [0.0, 5.66, 22.76], [1.45, 6.84, 22.81], [1.45, 9.92, 22.93], [2.9, 11.12, 24.64], [0.0, 8.59, 24.78], [1.45, 9.76, 24.84], [0.0, 7.03, 25.59], [1.45, 6.9, 26.51], [1.45, 10.02, 26.65], [0.0, 9.93, 27.63], [1.45, 7.15, 28.34], [0.0, 8.32, 28.19], [0.0, 5.91, 28.67], [1.45, 12.36, 7.6], [1.45, 15.53, 7.63], [0.0, 16.75, 7.86], [1.45, 13.94, 8.44], [0.0, 13.92, 9.46], [0.0, 16.78, 9.68], [1.45, 16.74, 10.65], [0.0, 14.02, 11.34], [1.45, 15.18, 11.43], [1.45, 12.67, 11.54], [0.0, 13.86, 13.28], [2.9, 11.33, 13.41], [1.45, 12.5, 13.45], [0.0, 15.38, 14.22], [1.45, 15.33, 15.2], [1.45, 12.63, 15.31], [0.0, 12.58, 16.29], [1.45, 15.45, 17.06], [0.0, 16.63, 17.1], [2.9, 14.1, 17.23], [1.45, 15.28, 18.98], [1.45, 12.75, 19.11], [0.0, 13.93, 19.15], [1.45, 16.81, 19.92], [0.0, 16.76, 20.9], [0.0, 14.05, 21.01], [1.45, 14.0, 22.0], [0.0, 11.27, 22.76], [1.45, 12.45, 22.81], [1.45, 15.53, 22.93], [0.0, 16.72, 24.68], [0.0, 14.18, 24.75], [1.45, 15.35, 24.82], [0.0, 12.63, 25.58], [1.45, 12.6, 26.57], [1.45, 15.47, 26.64], [0.0, 15.39, 27.6], [1.45, 12.7, 28.43], [0.0, 13.87, 28.42], [0.0, 11.35, 28.72], [1.45, 17.97, 7.6], [1.45, 21.14, 7.63], [0.0, 22.36, 7.86], [1.45, 19.55, 8.44], [0.0, 19.53, 9.46], [0.0, 22.39, 9.68], [1.45, 22.35, 10.65], [0.0, 19.63, 11.34], [1.45, 20.79, 11.43], [1.45, 18.28, 11.54], [0.0, 19.46, 13.28], [2.9, 16.93, 13.41], [1.45, 18.11, 13.45], [0.0, 20.99, 14.22], [1.45, 20.94, 15.2], [1.45, 18.24, 15.31], [0.0, 18.19, 16.29], [1.45, 21.06, 17.06], [0.0, 22.24, 17.1], [2.9, 19.71, 17.23], [1.45, 20.89, 18.98], [1.45, 18.36, 19.11], [0.0, 19.54, 19.15], [1.45, 22.42, 19.92], [0.0, 22.37, 20.9], [0.0, 19.66, 21.01], [1.45, 19.61, 22.0], [0.0, 16.88, 22.76], [1.45, 18.06, 22.81], [1.45, 21.14, 22.93], [0.0, 22.3, 24.71], [0.0, 19.76, 24.85], [1.45, 20.94, 24.93], [0.0, 18.21, 25.69], [1.45, 18.15, 26.68], [1.45, 20.98, 26.83], [0.0, 20.97, 27.86], [1.46, 18.12, 28.58], [0.0, 19.36, 28.71], [0.0, 16.79, 28.65], [2.9, 14.68, 48.4], [1.45, 14.15, 47.42], [0.0, 12.95, 46.65], [1.45, 15.29, 45.98], [2.9, 16.35, 45.14], [1.45, 12.7, 44.25], [0.0, 14.95, 43.67], [1.45, 14.08, 42.77], [0.0, 13.19, 41.86], [1.45, 15.43, 41.33], [0.0, 16.32, 40.42], [1.45, 12.72, 39.51], [0.0, 14.97, 38.98], [1.45, 14.08, 38.07], [0.0, 13.19, 37.16], [1.45, 15.43, 36.63], [0.0, 16.32, 35.73], [1.45, 12.73, 34.81], [0.0, 14.98, 34.14], [1.45, 14.13, 33.25], [2.9, 13.04, 32.5], [1.45, 15.34, 31.66], [0.01, 16.59, 31.04], [1.45, 12.75, 30.3], [2.9, 10.19, 48.4], [1.45, 9.66, 47.42], [0.0, 8.46, 46.65], [1.45, 10.81, 45.98], [2.9, 11.86, 45.14], [1.45, 8.22, 44.25], [0.0, 10.46, 43.67], [1.45, 9.59, 42.77], [0.0, 8.7, 41.86], [1.45, 10.94, 41.33], [0.0, 11.83, 40.42], [1.45, 8.23, 39.51], [0.0, 10.48, 38.98], [1.45, 9.59, 38.07], [0.0, 8.7, 37.16], [1.45, 10.94, 36.63], [0.0, 11.83, 35.73], [1.45, 8.25, 34.81], [0.0, 10.48, 34.17], [1.45, 9.59, 33.35], [0.0, 8.54, 32.49], [1.45, 10.68, 31.73], [0.0, 11.84, 31.03], [1.45, 7.76, 30.18], [2.9, 5.71, 48.4], [1.45, 5.17, 47.42], [0.0, 3.97, 46.65], [1.45, 6.32, 45.98], [2.9, 7.37, 45.14], [1.45, 3.73, 44.25], [0.0, 5.97, 43.67], [1.45, 5.1, 42.77], [0.0, 4.21, 41.86], [1.45, 6.45, 41.33], [0.0, 7.34, 40.42], [1.45, 3.75, 39.51], [0.0, 5.99, 38.98], [1.45, 5.1, 38.07], [0.0, 4.21, 37.16], [1.45, 6.45, 36.63], [0.0, 7.34, 35.73], [1.45, 3.74, 34.9], [0.0, 5.97, 34.32], [1.43, 5.04, 33.46], [2.9, 4.04, 32.64], [1.46, 6.19, 32.0], [0.0, 7.24, 31.21], [1.45, 4.03, 30.36], [2.9, 1.22, 48.4], [1.45, 0.69, 47.42], [0.0, 21.93, 46.65], [1.45, 1.83, 45.98], [2.9, 2.89, 45.14], [1.45, 21.68, 44.25], [0.0, 1.48, 43.67], [1.45, 0.61, 42.77], [0.0, 22.16, 41.86], [1.45, 1.96, 41.33], [0.0, 2.86, 40.42], [1.45, 21.7, 39.51], [0.0, 1.5, 38.98], [1.45, 0.61, 38.07], [0.0, 22.16, 37.16], [1.45, 1.96, 36.63], [0.0, 2.86, 35.73], [1.45, 21.7, 34.78], [0.0, 1.54, 34.13], [1.45, 0.7, 33.22], [2.9, 22.07, 32.41], [1.45, 1.81, 31.63], [0.01, 3.1, 30.97], [1.45, 21.25, 30.09], [2.9, 19.17, 48.4], [1.45, 18.64, 47.42], [0.0, 17.44, 46.65], [1.45, 19.78, 45.98], [2.9, 20.84, 45.14], [1.45, 17.19, 44.25], [0.0, 19.44, 43.67], [1.45, 18.56, 42.77], [0.0, 17.67, 41.86], [1.45, 19.91, 41.33], [0.0, 20.81, 40.42], [1.45, 17.21, 39.51], [0.0, 19.46, 38.98], [1.45, 18.56, 38.07], [0.0, 17.67, 37.16], [1.45, 19.91, 36.63], [0.0, 20.81, 35.73], [1.45, 17.18, 34.87], [0.0, 19.41, 34.33], [1.46, 18.57, 33.45], [0.0, 17.51, 32.64], [1.45, 19.73, 32.0], [0.0, 20.75, 31.1], [1.45, 17.63, 30.45]], "relaxed_positions_A": [[1.45, 1.14, 7.6], [1.45, 4.31, 7.63], [0.0, 5.53, 7.86], [1.45, 2.72, 8.44], [0.0, 2.7, 9.46], [0.0, 5.56, 9.68], [1.45, 5.52, 10.65], [0.0, 2.8, 11.34], [1.45, 3.97, 11.43], [1.45, 1.45, 11.54], [0.0, 2.64, 13.28], [2.9, 0.11, 13.41], [1.45, 1.28, 13.45], [0.0, 4.16, 14.22], [1.45, 4.11, 15.2], [1.45, 1.41, 15.31], [0.0, 1.36, 16.29], [1.45, 4.23, 17.06], [0.0, 5.41, 17.1], [2.9, 2.88, 17.23], [1.45, 4.06, 18.98], [1.45, 1.53, 19.11], [0.0, 2.71, 19.15], [1.45, 5.59, 19.92], [0.0, 5.54, 20.9], [0.0, 2.83, 21.01], [1.45, 2.78, 22.0], [0.0, 0.05, 22.76], [1.45, 1.23, 22.81], [1.45, 4.31, 22.93], [-0.0, 5.48, 24.7], [-0.0, 3.0, 24.83], [1.45, 4.16, 24.92], [0.0, 1.42, 25.57], [1.45, 1.42, 26.53], [1.45, 4.2, 26.9], [0.0, 4.29, 27.92], [1.45, 1.33, 28.32], [0.0, 2.6, 28.77], [0.0, 0.22, 28.46], [1.45, 6.75, 7.6], [1.45, 9.92, 7.63], [0.0, 11.14, 7.86], [1.45, 8.33, 8.44], [0.0, 8.31, 9.46], [0.0, 11.17, 9.68], [1.45, 11.13, 10.65], [0.0, 8.41, 11.34], [1.45, 9.57, 11.43], [1.45, 7.06, 11.54], [0.0, 8.25, 13.28], [2.9, 5.72, 13.41], [1.45, 6.89, 13.45], [0.0, 9.77, 14.22], [1.45, 9.72, 15.2], [1.45, 7.02, 15.31], [0.0, 6.97, 16.29], [1.45, 9.84, 17.06], [0.0, 11.02, 17.1], [2.9, 8.49, 17.23], [1.45, 9.67, 18.98], [1.45, 7.14, 19.11], [0.0, 8.32, 19.15], [1.45, 11.2, 19.92], [0.0, 11.15, 20.9], [0.0, 8.44, 21.01], [1.45, 8.39, 22.0], [0.0, 5.66, 22.76], [1.45, 6.84, 22.81], [1.45, 9.92, 22.93], [2.9, 11.12, 24.66], [0.0, 8.6, 24.81], [1.45, 9.77, 24.84], [0.0, 7.03, 25.59], [1.45, 6.91, 26.52], [1.45, 10.01, 26.66], [0.0, 9.93, 27.64], [1.45, 7.16, 28.34], [0.0, 8.32, 28.21], [0.0, 5.9, 28.69], [1.45, 12.36, 7.6], [1.45, 15.53, 7.63], [0.0, 16.75, 7.86], [1.45, 13.94, 8.44], [0.0, 13.92, 9.46], [0.0, 16.78, 9.68], [1.45, 16.74, 10.65], [0.0, 14.02, 11.34], [1.45, 15.18, 11.43], [1.45, 12.67, 11.54], [0.0, 13.86, 13.28], [2.9, 11.33, 13.41], [1.45, 12.5, 13.45], [0.0, 15.38, 14.22], [1.45, 15.33, 15.2], [1.45, 12.63, 15.31], [0.0, 12.58, 16.29], [1.45, 15.45, 17.06], [0.0, 16.63, 17.1], [2.9, 14.1, 17.23], [1.45, 15.28, 18.98], [1.45, 12.75, 19.11], [0.0, 13.93, 19.15], [1.45, 16.81, 19.92], [0.0, 16.76, 20.9], [0.0, 14.05, 21.01], [1.45, 14.0, 22.0], [0.0, 11.27, 22.76], [1.45, 12.45, 22.81], [1.45, 15.53, 22.93], [0.0, 16.72, 24.69], [0.0, 14.18, 24.78], [1.45, 15.36, 24.82], [0.0, 12.63, 25.59], [1.45, 12.6, 26.58], [1.45, 15.47, 26.65], [0.0, 15.39, 27.61], [1.45, 12.71, 28.43], [0.0, 13.87, 28.44], [0.0, 11.35, 28.74], [1.45, 17.97, 7.6], [1.45, 21.14, 7.63], [0.0, 22.36, 7.86], [1.45, 19.55, 8.44], [0.0, 19.53, 9.46], [0.0, 22.39, 9.68], [1.45, 22.35, 10.65], [0.0, 19.63, 11.34], [1.45, 20.79, 11.43], [1.45, 18.28, 11.54], [0.0, 19.46, 13.28], [2.9, 16.93, 13.41], [1.45, 18.11, 13.45], [0.0, 20.99, 14.22], [1.45, 20.94, 15.2], [1.45, 18.24, 15.31], [0.0, 18.19, 16.29], [1.45, 21.06, 17.06], [0.0, 22.24, 17.1], [2.9, 19.71, 17.23], [1.45, 20.89, 18.98], [1.45, 18.36, 19.11], [0.0, 19.54, 19.15], [1.45, 22.42, 19.92], [0.0, 22.37, 20.9], [0.0, 19.66, 21.01], [1.45, 19.61, 22.0], [0.0, 16.88, 22.76], [1.45, 18.06, 22.81], [1.45, 21.14, 22.93], [0.0, 22.29, 24.72], [0.0, 19.76, 24.87], [1.45, 20.94, 24.92], [0.0, 18.21, 25.7], [1.45, 18.15, 26.7], [1.45, 20.98, 26.83], [0.0, 20.97, 27.85], [1.45, 18.12, 28.59], [0.0, 19.36, 28.74], [0.0, 16.78, 28.68], [2.9, 14.66, 48.39], [1.45, 14.13, 47.41], [0.0, 12.92, 46.65], [1.45, 15.27, 45.98], [2.9, 16.32, 45.13], [1.45, 12.68, 44.24], [0.0, 14.92, 43.66], [1.45, 14.05, 42.76], [-0.0, 13.16, 41.85], [1.45, 15.4, 41.32], [0.0, 16.29, 40.41], [1.45, 12.7, 39.5], [0.0, 14.94, 38.97], [1.45, 14.05, 38.07], [-0.0, 13.16, 37.16], [1.45, 15.4, 36.62], [0.0, 16.29, 35.72], [1.45, 12.71, 34.81], [-0.0, 14.97, 34.14], [1.45, 14.11, 33.23], [2.9, 13.03, 32.49], [1.45, 15.33, 31.66], [0.0, 16.57, 31.01], [1.45, 12.75, 30.31], [2.9, 10.17, 48.39], [1.45, 9.64, 47.41], [0.0, 8.44, 46.65], [1.45, 10.78, 45.98], [2.9, 11.84, 45.13], [1.45, 8.19, 44.24], [0.0, 10.44, 43.66], [1.45, 9.56, 42.76], [-0.0, 8.67, 41.85], [1.45, 10.91, 41.32], [0.0, 11.81, 40.41], [1.45, 8.21, 39.5], [0.0, 10.46, 38.97], [1.45, 9.56, 38.07], [-0.0, 8.67, 37.16], [1.45, 10.91, 36.62], [0.0, 11.81, 35.72], [1.45, 8.24, 34.82], [0.0, 10.47, 34.17], [1.45, 9.57, 33.35], [0.0, 8.52, 32.5], [1.45, 10.67, 31.74], [0.0, 11.82, 31.01], [1.45, 7.76, 30.19], [2.9, 5.68, 48.39], [1.45, 5.15, 47.41], [0.0, 3.95, 46.65], [1.45, 6.29, 45.98], [2.9, 7.35, 45.13], [1.45, 3.7, 44.24], [0.0, 5.95, 43.66], [1.45, 5.08, 42.76], [-0.0, 4.19, 41.85], [1.45, 6.43, 41.32], [0.0, 7.32, 40.41], [1.45, 3.72, 39.5], [0.0, 5.97, 38.97], [1.45, 5.08, 38.07], [-0.0, 4.19, 37.16], [1.45, 6.43, 36.62], [0.0, 7.32, 35.72], [1.45, 3.73, 34.91], [-0.0, 5.96, 34.32], [1.44, 5.01, 33.45], [2.9, 4.01, 32.65], [1.45, 6.18, 31.99], [0.0, 7.21, 31.2], [1.45, 4.02, 30.38], [2.9, 1.19, 48.39], [1.45, 0.66, 47.41], [0.0, 21.9, 46.65], [1.45, 1.81, 45.98], [2.9, 2.86, 45.13], [1.45, 21.66, 44.24], [0.0, 1.46, 43.66], [1.45, 0.59, 42.76], [-0.0, 22.14, 41.85], [1.45, 1.94, 41.32], [0.0, 2.83, 40.41], [1.45, 21.67, 39.5], [0.0, 1.48, 38.97], [1.45, 0.59, 38.07], [-0.0, 22.14, 37.16], [1.45, 1.94, 36.62], [0.0, 2.83, 35.72], [1.45, 21.69, 34.79], [-0.0, 1.53, 34.14], [1.45, 0.67, 33.23], [2.9, 22.06, 32.42], [1.45, 1.79, 31.65], [0.0, 3.07, 30.96], [1.45, 21.25, 30.1], [2.9, 19.14, 48.39], [1.45, 18.61, 47.41], [0.0, 17.41, 46.65], [1.45, 19.76, 45.98], [2.9, 20.81, 45.13], [1.45, 17.17, 44.24], [0.0, 19.41, 43.66], [1.45, 18.54, 42.76], [-0.0, 17.65, 41.85], [1.45, 19.89, 41.32], [0.0, 20.78, 40.41], [1.45, 17.18, 39.5], [0.0, 19.43, 38.97], [1.45, 18.54, 38.07], [-0.0, 17.65, 37.16], [1.45, 19.89, 36.62], [0.0, 20.78, 35.72], [1.45, 17.18, 34.88], [0.0, 19.39, 34.32], [1.45, 18.54, 33.44], [0.0, 17.49, 32.64], [1.45, 19.72, 32.0], [-0.0, 20.74, 31.1], [1.45, 17.64, 30.46]], "largest_force_eV_per_A": 0.051}, "run_times": ["structure search with the learned potential PET-MAD and D3 (280 atoms): 561 s on 16 vCPUs (AMD EPYC).", "r²SCAN+rVV10 potentials and edges of a bulk crystal in our DFT code, 2 runs (6 to 10 atoms): 4 to 5 s each on 16 vCPUs (AMD EPYC, Intel Xeon).", "HSE06 band edges of a bulk crystal in our DFT code, 2 runs (6 to 10 atoms): 6 to 27 s each on 16 vCPUs (AMD EPYC, Intel Xeon).", "r²SCAN+rVV10 relaxation of a slab in our DFT code, 3 runs (120 to 280 atoms): 137 to 1,608 s each on 16 vCPUs (AMD EPYC).", "r²SCAN+rVV10 single point of a slab in our DFT code (280 atoms): 312 s on 60 vCPUs (AMD EPYC).", "r²SCAN+rVV10 single point of a slab in our DFT code, 2 runs (120 to 160 atoms): 84 to 144 s each on 16 vCPUs (AMD EPYC, Intel Xeon)."]}